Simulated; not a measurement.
{"series": "Light impurities in RhAl, at Al vacancies", "what_changes": "the guest", "about": "These values are gathered from the members' own records, and the series may have further members that aren't given here. A pair of members is compared in the methods that have both. The methods disagree on it if two put it in opposite orders, each by more than any stated margin, and it's otherwise too close to tell if one is within that margin. Signs are counted likewise. A percentage is null where the mean size is within the margin. Agreement between methods doesn't show that they're right.", "quantities": [{"quantity": "the static solution energy from the guest's element, with the removed atom going to its own pure element, in eV", "methods_and_checks": ["Calculated in VASP, in an ideal crystal, at r²SCAN's structures, which began from learned potentials' searches. The other methods are single points. We found no sound measurement for this sort of guest and host, so these values are unchecked."], "members": [{"member": "H", "note": "The guest's element is taken as H₂ gas. Its own record lists a doubt.", "r²SCAN": 2.49, "r²SCAN+rVV10": 2.52, "PBEsol": 2.35, "RPBE": 2.37}, {"member": "He", "note": "The guest's element is taken as He gas. Its own record lists a doubt.", "r²SCAN": 3.74, "r²SCAN+rVV10": 3.8, "PBEsol": 3.76, "RPBE": 3.55}, {"member": "B", "note": "The guest's element is taken as α-rhombohedral B. Its own record lists a doubt.", "r²SCAN": 3.25, "r²SCAN+rVV10": 3.24, "PBEsol": 3.01, "RPBE": 2.96}, {"member": "C", "note": "The guest's element is taken as diamond, which is not its standard state. Its own record lists a doubt.", "r²SCAN": 6.01, "r²SCAN+rVV10": 6.08, "PBEsol": 5.78, "RPBE": 5.45}, {"member": "N", "note": "The guest's element is taken as N₂ gas. That vacancy isn't a plain one: with the guest a host atom takes another element's site. Its own record lists a doubt.", "r²SCAN": 4.87, "r²SCAN+rVV10": 4.81, "PBEsol": 4.52, "RPBE": 4.73}, {"member": "O", "note": "The guest's element is taken as O₂ gas. That vacancy isn't a plain one: with the guest a host atom takes another element's site. Its own record lists a doubt.", "r²SCAN": 2.19, "r²SCAN+rVV10": 2.13, "PBEsol": 1.94, "RPBE": 2.15}, {"member": "F", "note": "The guest's element is taken as F₂ gas. Its own record lists a doubt.", "r²SCAN": 1.41, "r²SCAN+rVV10": 1.36, "PBEsol": 1.46, "RPBE": 1.43}, {"member": "P", "note": "The guest's element is taken as P₂ gas, which is not its standard state. Its own record lists a doubt.", "r²SCAN": 1.84, "r²SCAN+rVV10": 1.62, "PBEsol": 1.14, "RPBE": 1.86}, {"member": "S", "note": "The guest's element is taken as S₂ gas, which is not its standard state. Its own record lists a doubt.", "r²SCAN": 3.72, "r²SCAN+rVV10": 3.54, "PBEsol": 2.87, "RPBE": 3.36}, {"member": "Cl", "note": "The guest's element is taken as Cl₂ gas. Its own record lists a doubt.", "r²SCAN": 4.91, "r²SCAN+rVV10": 4.77, "PBEsol": 4.3, "RPBE": 4.57}, {"member": "Ar", "note": "The guest's element is taken as Ar gas. Its own record lists a doubt.", "r²SCAN": 8.37, "r²SCAN+rVV10": 8.26, "PBEsol": 7.78, "RPBE": 8.05}, {"member": "Br", "note": "The guest's element is taken as Br₂ gas, which is not its standard state. Its own record lists a doubt.", "r²SCAN": 5.78, "r²SCAN+rVV10": 5.62, "PBEsol": 4.9, "RPBE": 5.28}, {"member": "I", "note": "The guest's element is taken as I₂ gas, which is not its standard state. Its own record lists a doubt.", "r²SCAN": 7.17, "r²SCAN+rVV10": 6.96, "PBEsol": 6.01, "RPBE": 6.47}], "agreement": {"margin": 0.03, "all methods": {"on_each_member's_sign": {"agree": 13, "disagree": 0}, "on_each_pair's_order": {"agree": 74, "disagree": 3, "too_close_to_tell": 1}}, "r²SCAN+rVV10 against r²SCAN": {"on_each_member's_sign": {"agree": 13, "disagree": 0}, "on_each_pair's_order": {"agree": 76, "disagree": 1, "too_close_to_tell": 1}, "mean_difference": -0.08, "mean_absolute_difference_as_percent_of_the_mean_size": 2.4, "mean_absolute_difference_in_changes_between_members_as_percent_of_their_mean_size": 4.7}, "PBEsol against r²SCAN": {"on_each_member's_sign": {"agree": 13, "disagree": 0}, "on_each_pair's_order": {"agree": 74, "disagree": 3, "too_close_to_tell": 1}, "mean_difference": -0.456, "mean_absolute_difference_as_percent_of_the_mean_size": 10.9, "mean_absolute_difference_in_changes_between_members_as_percent_of_their_mean_size": 17.4}, "RPBE against r²SCAN": {"on_each_member's_sign": {"agree": 13, "disagree": 0}, "on_each_pair's_order": {"agree": 76, "disagree": 1, "too_close_to_tell": 1}, "mean_difference": -0.271, "mean_absolute_difference_as_percent_of_the_mean_size": 6.5, "mean_absolute_difference_in_changes_between_members_as_percent_of_their_mean_size": 10.5}}}, {"quantity": "the static binding energy of an interstitial guest to the vacancy, positive where they attract, in eV", "methods_and_checks": ["Calculated in VASP, in an ideal crystal, at r²SCAN's structures, which began from learned potentials' searches. The other methods are single points. We found no sound measurement for this sort of guest and host, so these values are unchecked."], "members": [{"member": "H", "note": "Its own record lists a doubt.", "r²SCAN": 0.98, "r²SCAN+rVV10": 1.01, "PBEsol": 0.96, "RPBE": 0.84}, {"member": "He", "note": "Its own record lists a doubt.", "r²SCAN": 3.85, "r²SCAN+rVV10": 3.92, "PBEsol": 3.73, "RPBE": 3.65}, {"member": "B", "note": "Its own record lists a doubt.", "r²SCAN": 2.84, "r²SCAN+rVV10": 2.99, "PBEsol": 3.01, "RPBE": 2.42}, {"member": "C", "note": "Its own record lists a doubt.", "r²SCAN": 0.53, "r²SCAN+rVV10": 0.6, "PBEsol": 0.67, "RPBE": 0.38}, {"member": "N", "note": "That vacancy isn't a plain one: with the guest a host atom takes another element's site. Its own record lists a doubt.", "r²SCAN": 0.14, "r²SCAN+rVV10": 0.21, "PBEsol": 0.28, "RPBE": 0.13}, {"member": "O", "note": "That vacancy isn't a plain one: with the guest a host atom takes another element's site. Its own record lists a doubt.", "r²SCAN": 0.18, "r²SCAN+rVV10": 0.28, "PBEsol": 0.56, "RPBE": 0.18}, {"member": "F", "note": "Its own record lists a doubt.", "r²SCAN": 1.49, "r²SCAN+rVV10": 1.61, "PBEsol": 1.76, "RPBE": 1.5}, {"member": "P", "note": "Its own record lists a doubt.", "r²SCAN": 5.12, "r²SCAN+rVV10": 5.36, "PBEsol": 5.32, "RPBE": 4.38}, {"member": "S", "note": "Its own record lists a doubt.", "r²SCAN": 3.46, "r²SCAN+rVV10": 3.65, "PBEsol": 3.76, "RPBE": 3.13}, {"member": "Cl", "note": "Its own record lists a doubt.", "r²SCAN": 4.35, "r²SCAN+rVV10": 4.52, "PBEsol": 4.53, "RPBE": 4.05}, {"member": "Ar", "note": "Its own record lists a doubt.", "r²SCAN": 7.06, "r²SCAN+rVV10": 7.21, "PBEsol": 6.96, "RPBE": 6.58}, {"member": "Br", "note": "Its own record lists a doubt.", "r²SCAN": 5.74, "r²SCAN+rVV10": 5.95, "PBEsol": 5.99, "RPBE": 5.33}, {"member": "I", "note": "Its own record lists a doubt.", "r²SCAN": 7.4, "r²SCAN+rVV10": 7.66, "PBEsol": 7.64, "RPBE": 6.77}], "agreement": {"margin": 0.03, "all methods": {"on_each_member's_sign": {"agree": 13, "disagree": 0}, "on_each_pair's_order": {"agree": 77, "disagree": 0, "too_close_to_tell": 1}}, "r²SCAN+rVV10 against r²SCAN": {"on_each_member's_sign": {"agree": 13, "disagree": 0}, "on_each_pair's_order": {"agree": 78, "disagree": 0}, "mean_difference": 0.141, "mean_absolute_difference_as_percent_of_the_mean_size": 4.2, "mean_absolute_difference_in_changes_between_members_as_percent_of_their_mean_size": 2.8}, "PBEsol against r²SCAN": {"on_each_member's_sign": {"agree": 13, "disagree": 0}, "on_each_pair's_order": {"agree": 77, "disagree": 0, "too_close_to_tell": 1}, "mean_difference": 0.156, "mean_absolute_difference_as_percent_of_the_mean_size": 5.8, "mean_absolute_difference_in_changes_between_members_as_percent_of_their_mean_size": 5.7}, "RPBE against r²SCAN": {"on_each_member's_sign": {"agree": 13, "disagree": 0}, "on_each_pair's_order": {"agree": 78, "disagree": 0}, "mean_difference": -0.292, "mean_absolute_difference_as_percent_of_the_mean_size": 8.9, "mean_absolute_difference_in_changes_between_members_as_percent_of_their_mean_size": 9.3}}}]}